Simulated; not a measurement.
{"formula": "SrGe2O5", "space_group": "C2/c", "property": "Bader charges", "method": {"name": "r²SCAN, with Bader's analysis of the density", "program": "our DFT code", "known_error": "In our tests on over 100 crystals, our DFT code's and VASP's mean charges of an element differed by 0.01 e in the median, and by about 0.3 e at most, in perchlorates, where our DFT code's match a calculation with all the electrons."}, "notes": ["Sites are numbered by element in the order of the structure's list, and are given only where an element's atoms differ by 0.05 e or more.", "A Bader charge is not an oxidation state: in a salt it's usually smaller, and in an alloy it also counts how the atoms share the space.", "Our own script averages the atoms' charges, and gives any maximum of the density on a bond between two like atoms of a non-metal or metalloid to those atoms.", "The remaining notes are on the crystal's structure and ground state.", "The gap in r²SCAN is typically 20 to 30% too narrow, by our tests."], "structure": {"cell": {"a": 6.701, "b": 8.995, "c": 6.923, "beta": 112.67}, "sites": [["Sr", "4e", 0, 0.3352, 0.25], ["Ge", "4a", 0, 0, 0], ["Ge", "4e", 0, 0.6918, 0.25], ["O", "4e", 0, 0.063, 0.25], ["O", "8f", 0.1008, 0.1963, 0.6], ["O", "8f", 0.1957, 0.4279, 0.9248]], "relaxed_in": "r²SCAN", "starting_structure": "a guess, made by putting other elements into another crystal's structure, and relaxing or resizing it with learned potentials"}, "values": {"mean_charges_e": {"Sr": 1.65, "Ge": 2.51, "O": -1.33}, "charges_of_unlike_sites_e": {"Ge1": 2.58, "Ge2": 2.45}, "mean_basin_volumes_Å3": {"Sr": 15.6, "Ge": 7.0, "O": 13.3}}, "ground_state": {"method": "r²SCAN", "program": "our DFT code", "energy_above_hull_meV_per_atom": 11, "magnetic_order": "none"}, "run_times": {"this_property": ["Our DFT code, r²SCAN single point with Bader charges (16 atoms, 245 k-points): 7 s on 16 vCPUs (AMD EPYC)."]}}